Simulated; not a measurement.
{"reaction": "MoI4 + SiCl2 → Mo(SiCl2I)I3", "what": "Insertion in the gas: SiCl2 inserts into the Mo–I bond.", "about": "One reaction of two uncharged molecules in the gas. The first is a precursor for atomic layer or chemical vapour deposition, a fragment of one or the product of its earlier exchanges, and the other a co-reactant, etchant, by-product or radical that it may meet. Such reactions run where doses overlap, and are only analogues of those on a surface. The reaction was listed by rule, so the same pair may react faster in another way, and its molecules may never have been made. Each is taken as a monomer, though some, such as BH3 and many of Al's, dimerise. Formulas show which atoms are joined, and no multiple bonds.", "method": {"program": "PySCF 2.15.1, in Gaussian basis sets with density fitting. Elements beyond Kr have scalar-relativistic core potentials, and lighter ones no relativity.", "search": "The learned potential OrbMol-v2 searched each molecule's shapes, conformers and spins. It sought the path from random guesses with the bonds half made, and by drawing the free molecules together, and followed each saddle down on both sides. Isomers of one complex are taken to interconvert freely.", "structures": "The lowest few forms of each molecule and the lowest path's saddles were relaxed in ωB97X-D3(BJ), in def2-TZVP with def2-SVP on C and H. So were that path's intermediates, and the reactants' complex and the deepest one where the potential binds them by over 34 kJ/mol, in one whole spin. That functional also gave the harmonic vibrations (by finite differences), the dipoles, the Mayer bond orders and the Hirshfeld charges, whose free atoms are spherical, spin-restricted Hartree–Fock ones.", "energies": "Single points on those structures in def2-TZVPD, with no counterpoise correction. ωB97M-V is the main method, and each molecule has the spin that is lowest in it. Open shells are unrestricted, and so is a singlet saddle, pair's complex or molecule with a partly filled d shell, where ωB97X-D3(BJ) finds that lower. Those states were tested for stability only in that functional, from which the others start. The d⁰ molecules of Cr, Ru and Os were tested too, unless a doubt says otherwise, but are taken as open shells only where all four functionals prefer that by 8 kJ/mol or more, since exact exchange favours it. Other singlet molecules are restricted and untested. r²SCAN has no exact exchange, and usually puts barriers too low. Spin–orbit coupling is left out, but for the levels of free O, OH and halogen atoms, which are from separate first-order PBE0 runs in our DFT code.", "thermal_terms": "Ideal gases at 1 bar, of rigid rotors with unscaled harmonic vibrations, each in one conformer. The entropy of modes under about 100 cm⁻¹ is damped by Grimme's formula. All the methods share these terms.", "rates": "Transition-state theory from the free reactants over each saddle, with Eckart's tunnelling. That is in series with their meeting, as hard spheres 5 Å across, and with the products' parting, by detailed balance with such a meeting (or for a single product, with its falling apart at kT/h). They're forward rates, in the limit of high pressure, with any complex in a steady state. An error of 10 kJ/mol changes one eightfold at 300 °C. The shared entropies' error can be tenfold too, and isn't in the spread."}, "known_errors": ["Against measurements on small molecules, ωB97M-V missed three of our five marks. Its reaction enthalpies are off by 7 kJ/mol on average (8%) in 27 cases with no transition metal, which passed, and by 20 (24%) in 14 with one, which missed. Its 16 rates of abstraction are off threefold on average, which passed. Its 12 other rates are off twentyfold, and their changes between like cases by 106%, which missed. The worst are its only two of transition metals: Ti(NMe2)4 with NH3 is ten million times too slow, for no known reason, and Fe(CO)4 with H2, which changes spin, 20,000 times too fast. Its 20 activation energies are off by 7 kJ/mol (42%), which missed. In that order CCSD(T), which lacks that Ti case, is off by 6%, 16%, elevenfold, eightfold and 21%. Four more cases have no calculated rate. Nearly all the rates are of silanes and germanes, and none is of Mo, W, Ru, Rh or Ir, nor of an exchange between centres, a silylation, an addition to an oxo or a transfer of O.", "In 47 random cases with a rate, most of them small, a separate search from other random starts gave one over ten times higher in 1 (2%), by 300,000 times, and over ten times lower in 2.", "DFT refines only the potential's lowest saddle for a stage, unless that fails. "], "molecules": {"MoI4": {"spin": "triplet", "other_spins_over_it_kJ_mol": {"singlet, as one determinant that mixes spins (⟨S²⟩ is 1.01 in ωB97M-V), so the pure spin's gap can be twice this": {"ωB97M-V": 33.4, "PW6B95-D3(BJ)": 30.6, "PBE0-D3(BJ)": 33.5, "r²SCAN-D4": 39.8}}, "reacting_bonds": ["Mo–I 2.53 Å, order 1.28"], "charges_e": ["Mo +0.34"], "dipole_D": 0.0, "symmetry_number": 12}, "SiCl2": {"spin": "singlet", "dipole_D": 0.89, "symmetry_number": 2}, "Mo(SiCl2I)I3": {"spin": "triplet", "other_spins_over_it_kJ_mol": {"singlet, as one determinant that mixes spins (⟨S²⟩ is 0.70 in ωB97M-V), so the pure spin's gap can be twice this": {"ωB97M-V": 30.5, "PW6B95-D3(BJ)": 28.0, "PBE0-D3(BJ)": 33.4, "r²SCAN-D4": 41.7}}, "reacting_bonds": ["Mo–Si 2.39 Å, order 1.02", "Si–I 2.47 Å, order 0.92"], "charges_e": ["Mo +0.26", "Si +0.17"], "dipole_D": 1.51, "symmetry_number": 1}}, "the_parted_bond_in_the_product": "Mo–I 2.91 Å, order 0.54", "reaction_enthalpy_at_298_K_kJ_mol": {"ωB97M-V": -112.3, "PW6B95-D3(BJ)": -122.9, "PBE0-D3(BJ)": -134.7, "r²SCAN-D4": -120.7, "range": "22.4 kJ/mol, 18% of their mean size", "signs": "agree"}, "of_which_zero_point_kJ_mol": 5.4, "reaction_entropy_at_298_K_J_mol_K": -162.3, "ωB97M-V_reaction_free_energy_at_1_bar_kJ_mol": {"100 °C": -50.8, "200 °C": -33.4, "300 °C": -16.1, "400 °C": 1.1}, "paths": [{"whole_spin": "triplet", "tries": 64, "path": "The lowest found. A lower one may exist.", "stages": [{"no_barrier": "On the potential the free reactants can fall together into the product with no barrier. ωB97X-D3(BJ) single points at 22 places on that approach, from -11 to -162 kJ/mol over those molecules in their lowest spins, show none over 4 kJ/mol, though one between two of them wouldn't show, and that functional and basis tend to bind more than ωB97M-V does."}], "lowest_complexes_found": [{"what": "the reactants' complex", "enthalpy_over_the_free_reactants_at_298_K_kJ_mol": {"ωB97M-V": -24.3, "PW6B95-D3(BJ)": -41.8, "PBE0-D3(BJ)": -35.1, "r²SCAN-D4": -13.4, "range": "28.4 kJ/mol, 99% of their mean size", "signs": "agree"}, "entropy_at_298_K_J_mol_K": -172.4, "parting": ["Mo–I 2.82 Å, order 0.58"], "forming": ["Mo–Si 3.20 Å, order 0.07", "Si–I 2.59 Å, order 0.87"], "other_bonds_between_the_two": ["Mo–Cl 2.57 Å, order 0.49", "Mo–Cl 2.57 Å, order 0.49"], "charge_on_the_first_reactants_atoms_e": -0.04, "spin_on_them": 1.94}]}], "rates": {"no_saddle": "The methods enter only by the reaction's free energy, so their agreement says nothing of the rate's error.", "°C": [100, 200, 300, 400], "log10_rate_constant_cm3_per_molecule_and_s": {"hard spheres": [-9.6, -9.6, -9.5, -9.5]}, "ωB97M-V_log10_chance_per_collision": [0.0, 0.0, 0.0, 0.0], "ωB97M-V_limited_at_300_°C_by": "the reactants' meeting, so this is only a ceiling, and the need to line up can make the real rate far lower"}, "doubts": ["A single product has to lose its energy in collisions, so at a reactor's low pressure the rate can be far lower, or the product may fall apart in another way."], "notes_on_the_results": {"doubts": ["In the product the parted bond is only 0.38 Å longer than it was, so some of it remains, as a bridge or as in a σ complex."]}, "run_times": ["search over shapes, conformers and spins, with the learned potential OrbMol-v2, 3 runs (3 to 8 atoms): 10 to 35 s each on 4 vCPUs (AMD EPYC, Intel Xeon).", "ωB97X-D3(BJ) relaxations and vibrations, and single points in four functionals, in PySCF, 2 runs (5 to 8 atoms): 7,653 to 27,012 s each on 16 vCPUs (AMD EPYC).", "ωB97X-D3(BJ) relaxations and vibrations, and single points in four functionals, in PySCF (3 atoms): 74 s on 4 vCPUs (AMD EPYC).", "search for a reaction's path, with the learned potential OrbMol-v2 (8 atoms): 72 s on 16 vCPUs (Intel Xeon).", "ωB97X-D3(BJ) single points along a path, in PySCF (8 atoms): 3,141 s on 16 vCPUs (Intel Xeon).", "ωB97X-D3(BJ) relaxation of a complex, its vibrations, and single points in four functionals, in PySCF (8 atoms): 3,019 s on 16 vCPUs (AMD EPYC)."]}